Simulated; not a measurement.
{"material": "P4/mmm MnPd(001) on Cmc2₁ BaMgF₄(010)", "family": "metals on semiconductors and insulators", "design": {"substrate": "BaMgF4", "film": "MnPd", "fit": 1}, "method": "One abrupt interface between two stoichiometric slabs in vacuum, at 0 K, with the film strained to the substrate. Indices are on the axes of each space group's standard setting. Each crystal was relaxed beforehand in r²SCAN+rVV10 in VASP. The learned potential PET-MAD ranked its faces and endings, and with D3 chose the arrangement, and but for magnetic metals and some other magnets set the film's thinning and inner displacements and each slab's far face, which DFT holds as they are. r²SCAN+rVV10 in our DFT code (PAW, 480 eV, dipole correction) relaxed up to 6 Å on each side of the interface, and the same atoms of each slab alone, for up to three pairs of endings. The values are those of the pair with the highest work of separation less the cost of its two cuts, which is the potential's less what the bare slabs gain in DFT. Band edges are those of the unstrained bulk crystals in HSE06, plus any spin–orbit shift from r²SCAN in VASP, lined up by the atoms' potentials in each slab's middle, and followed to the interface along any field there.", "check_against_measurements": {"summary": "The barriers were compared with published measurements on 249 pairs, whatever face was measured and with a pair's two barriers related by its measured gap, and were 0.45 eV off for electrons and 0.53 for holes (root mean square), with the largest misses on wide gaps. Their differences between two substrates under one metal beat predicting none, though for electrons only narrowly without the gaps of over 5 eV, but those between two metals on one substrate didn't: they were 0.44 eV off against 0.38, though 70% of those measured at 0.2 eV or more had the right sign. The works were compared with those of 62 pairs, mostly from liquid drops on ceramics or glass and then raised by 28% (the median by which the solid metals' calculated surface energies exceed their liquids' measured surface tensions), and were 0.76 J/m² too high on average, most of all on nitrides, SiC and diamond, and their differences were worse than predicting none (1.04 against 0.54 J/m²). The dipole is unchecked. Where two metals' barriers were calculated to differ by 0.65 eV or more, the measured difference was typically a third of that, so a ranking of metals is the calculation's, and may not hold in real contacts. The 25 electron barriers that were calculated at 0.6 eV or less, with 1.5 eV or more for holes, were 0.5 eV too low on average. About a fifth of the library was added after this comparison: most of its magnets, ordered alloys and semimetals, every crystal of over 24 atoms, and those with Pr, Nd or a noble gas. Eleven electron barriers with those metals, seven of them Cr's, were then 0.77 eV off, or 0.43 without Cr on BN, which was 2.2 eV too low. Three more were stopped unfinished.", "properties": {"electron barrier": {"bar": "missed, with an error in a change of substrate of 0.63 eV, against a bar of 0.40 and 1.31 for predicting no change", "least_change_taken_as_resolved": "0.65 eV"}, "hole barrier": {"bar": "missed, with an error in a change of substrate of 0.80 eV, against a bar of 0.40 and 1.71 for predicting no change", "least_change_taken_as_resolved": "0.8 eV"}}, "failed": {"a barrier's change between two metals on one substrate": "an error of 0.44 eV, against a bar of 0.40 and 0.38 for predicting no change", "work of separation": "an error in a change of 1.04 J/m², against a bar of 0.45 and 0.54 for predicting no change"}}, "known_limit": "Against measurements of liquid metals on crystals with a gap, this method's works of separation did worse than predicting no change. They are those of ideal, clean faces, and can be many times the measured ones, above all on diamond, SiC and nitrides. Our DFT code often warns that a k-mesh, which is shifted off Γ, lacks the crystal's symmetry. For 107 bulk crystals with that warning, the HSE06 gaps were within 0.1 eV of VASP's. Its effect on the slabs is untested.", "warnings": ["r²SCAN often makes a magnetic metal's moments too large, as it may MnPd's.", "Nothing tests how far the two crystals would react in time, or whether this interface could be grown. Other faces, endings or oxygen contents can give very different values."], "substrate": {"formula": "BaMgF4", "space_group": "Cmc2_1", "lattice_lengths_A": [4.108, 14.245, 5.765], "face": "(010)", "cells_in_the_ending": 1, "outer_planes_before_relaxing": "F, F at 0.4 Å, Ba at 0.7 Å, MgF at 1.6 Å", "on_the_relaxed_bare_face": "each element's outermost atom lies at a depth of 0.0 Å for F, 0.9 Å for Ba and 1.4 Å for Mg", "hse06_gap_eV": 9.46, "r2scan_rvv10_gap_without_spin_orbit_coupling_eV": 8.11, "spin_orbit_coupling_included": true, "bare_ionisation_energy_eV": 10.07, "bare_electron_affinity_eV": 0.61}, "film": {"formula": "MnPd", "space_group": "P4/mmm", "lattice_lengths_A": [2.842, 2.842, 3.6], "face": "(001)", "cells_in_the_ending": 1, "outer_planes_before_relaxing": "Pd₂, Mn₂ at 1.8 Å", "on_the_relaxed_bare_face": "each element's outermost atom lies at a depth of 0.0 Å for Pd and 1.7 Å for Mn", "note": "The lattice lengths are the unstrained crystal's, and the bare levels the strained film's.", "bare_work_function_eV": 4.62}, "fit": "3 cells of MnPd(001) on 2 of BaMgF₄(010), with [110] along [100], in 47.4 Å² and 120 atoms; the film is strained by +2.2% and −4.4% in the plane and +1.2% along its normal", "values": {"electron_barrier_eV": 3.23, "hole_barrier_eV": 6.24, "work_of_separation_J_per_m2": 0.54, "shortest_distance_across_A": 2.54, "interface_dipole_eV": 0.79}, "standard_errors": {}, "definitions": {"electron_barrier_eV": "The substrate's conduction edge less the Fermi level.", "hole_barrier_eV": "The Fermi level less the substrate's valence edge.", "work_of_separation_J_per_m2": "The energy to part the interface into two relaxed slabs, with the film still strained.", "shortest_distance_across_A": "The shortest distance between an atom of the substrate and one of the film.", "interface_dipole_eV": "How far joining raises the film's levels against the substrate's, from where a common vacuum level puts them."}, "search": ["the learned potential PET-MAD, with D3's dispersion, relaxed 32 placings of 2 pairs of endings, and has a work of separation of 0.63 J/m² for this one", "BaMgF₄ ends, before relaxing and in one cell of its face, in F, F at 0.4 Å, Ba at 0.7 Å, MgF at 1.6 Å", "MnPd ends, before relaxing and in one cell of its face, in Pd₂, Mn₂ at 1.8 Å", "the potential has no spin, and was given V in place of Mn", "in the search, magnetic MnPd kept its bulk's structure throughout"], "other_endings": ["in the same DFT with MnPd ending in Mn₂, Pd₂ at 1.8 Å, which ranks 0.22 J/m² behind: electron barrier 2.57 eV, hole barrier 6.90 eV, dipole +1.24 eV and work of separation 0.43 J/m², with a bare work function of 4.41 eV for MnPd and Mn–F nearest across (its joined cell's furthest atom, of F, moved 0.26 Å)"], "bonding": "shortest distance across 2.54 Å (Pd–F, the film's atom first); contacts within 1.17 times their covalent radii and 0.7 Å of both atoms' shortest: Pd–Ba 4.2 per nm² at 3.34–3.37 Å", "magnetism": ["bulk MnPd is antiferromagnetic, with 4.1 µB on Mn, which came lowest from 6 collinear starts in VASP's r²SCAN before it was relaxed, by 89 meV for each magnetic atom; longer and non-collinear orders weren't tried, and the real crystal's may differ", "in our DFT code's spheres, which differ from VASP's, its magnetic atoms nearest the interface have 4.0 µB on Mn, against 4.0 µB on Mn at the bare face; inside the slab they have 4.1 µB on Mn", "MnPd's cells are counted as magnetic ones, and its slab's moments needn't cancel", "with spins started as in the bulk, the joined cell has 0.0 µB, and its parts 0.0"], "moments_of_the_structures_atoms_bohr_magnetons": [-0.0, -0.0, -0.0, -0.0, 0.0, 0.0, 0.0, 0.0, -0.0, -0.0, -0.0, -0.0, -0.0, 0.0, -0.0, -0.0, 0.0, 0.0, 0.0, 0.0, -0.0, -0.0, -0.0, 0.0, -0.0, 0.0, -0.0, -0.0, -0.0, -0.0, 0.0, -0.0, 0.0, -0.0, 0.0, 0.0, -0.0, -0.0, -0.0, -0.0, 0.0, 0.0, 0.0, 0.0, -0.0, -0.0, -0.0, -0.0, -0.0, 0.0, -0.0, -0.0, 0.0, 0.0, 0.0, 0.0, -0.0, 0.0, -0.0, -0.0, 0.0, -0.0, 0.0, 0.0, 0.0, 0.0, -0.0, 0.0, -0.0, 0.0, -0.0, -0.0, 4.25, -4.25, -0.04, 0.04, 4.06, -4.06, -0.05, 0.05, 4.06, -4.06, -0.05, 0.04, 3.99, -4.01, -0.05, 0.04, 4.25, -4.25, -0.04, 0.04, 4.06, -4.06, -0.05, 0.05, 4.06, -4.06, -0.05, 0.05, 3.98, -3.99, -0.04, 0.05, 4.25, -4.25, -0.04, 0.04, 4.06, -4.06, -0.05, 0.05, 4.06, -4.06, -0.04, 0.05, 4.01, -3.98, -0.04, 0.04], "structure": {"cell_A": [[4.108, 0.0, 0.0], [0.0, 11.529, 0.0], [0.0, 0.0, 48.0]], "symbols": "F F Ba Mg F F F F Mg Ba F F F F Ba Mg F F F F Mg Ba F F F F Ba Mg F F F F Mg Ba F F F F Ba Mg F F F F Mg Ba F F F F Ba Mg F F F F Mg Ba F F F F Ba Mg F F F F Mg Ba F F Mn Mn Pd Pd Mn Mn Pd Pd Mn Mn Pd Pd Mn Mn Pd Pd Mn Mn Pd Pd Mn Mn Pd Pd Mn Mn Pd Pd Mn Mn Pd Pd Mn Mn Pd Pd Mn Mn Pd Pd Mn Mn Pd Pd Mn Mn Pd Pd", "substrate_atoms": 72, "positions_from_the_learned_potential_A": [[2.05, 4.31, 6.56], [2.05, 1.43, 6.94], [4.11, 2.89, 7.42], [2.06, 5.61, 8.0], [4.11, 5.57, 8.17], [2.05, 3.89, 9.08], [2.05, 0.96, 9.63], [0.0, 2.66, 10.46], [2.06, 2.69, 10.6], [0.0, 5.75, 11.43], [2.05, 4.2, 11.79], [2.05, 1.51, 12.16], [0.0, 4.4, 13.68], [4.11, 1.32, 14.05], [2.05, 2.87, 14.41], [0.0, 5.57, 15.23], [2.05, 5.54, 15.36], [0.0, 3.82, 16.16], [0.0, 0.94, 16.8], [2.05, 2.66, 17.6], [0.0, 2.69, 17.73], [2.05, 5.75, 18.55], [0.0, 4.2, 18.91], [4.11, 1.51, 19.28], [2.05, 4.4, 20.8], [2.05, 1.32, 21.17], [4.11, 2.87, 21.5], [2.05, 5.57, 22.35], [4.11, 5.55, 22.51], [2.05, 3.88, 23.38], [2.06, 1.0, 23.89], [4.1, 2.67, 24.83], [2.05, 2.69, 24.96], [0.01, 5.69, 25.51], [2.08, 4.24, 26.09], [2.01, 1.4, 26.41], [2.05, 10.08, 6.56], [2.05, 7.2, 6.94], [4.11, 8.66, 7.42], [2.06, 11.37, 8.0], [4.11, 11.34, 8.17], [2.05, 9.65, 9.08], [2.05, 6.73, 9.63], [0.0, 8.43, 10.46], [2.06, 8.46, 10.6], [0.0, 11.52, 11.43], [2.05, 9.96, 11.79], [2.05, 7.28, 12.16], [0.0, 10.16, 13.68], [4.11, 7.08, 14.05], [2.05, 8.63, 14.41], [0.0, 11.33, 15.23], [2.05, 11.3, 15.36], [0.0, 9.58, 16.16], [0.0, 6.7, 16.8], [2.05, 8.42, 17.6], [0.0, 8.45, 17.73], [2.05, 11.52, 18.55], [0.0, 9.96, 18.91], [4.11, 7.28, 19.28], [2.05, 10.16, 20.8], [2.05, 7.08, 21.17], [4.11, 8.63, 21.5], [2.05, 11.34, 22.34], [4.11, 11.31, 22.51], [2.06, 9.65, 23.39], [2.06, 6.77, 23.89], [0.01, 8.44, 24.83], [2.06, 8.46, 24.96], [4.1, 11.45, 25.49], [2.03, 10.0, 26.09], [2.1, 7.16, 26.41], [1.1, 7.73, 41.44], [3.15, 5.81, 41.44], [3.15, 7.73, 39.62], [1.1, 5.81, 39.62], [1.1, 7.73, 37.8], [3.15, 5.81, 37.8], [3.15, 7.73, 35.98], [1.1, 5.81, 35.98], [1.1, 7.73, 34.16], [3.15, 5.81, 34.16], [3.15, 7.73, 32.34], [1.1, 5.81, 32.34], [1.1, 7.73, 30.52], [3.15, 5.81, 30.52], [3.15, 7.73, 28.69], [1.1, 5.81, 28.69], [1.1, 3.89, 41.44], [3.15, 1.97, 41.44], [3.15, 3.89, 39.62], [1.1, 1.97, 39.62], [1.1, 3.89, 37.8], [3.15, 1.97, 37.8], [3.15, 3.89, 35.98], [1.1, 1.97, 35.98], [1.1, 3.89, 34.16], [3.15, 1.97, 34.16], [3.15, 3.89, 32.34], [1.1, 1.97, 32.34], [1.1, 3.89, 30.52], [3.15, 1.97, 30.52], [3.15, 3.89, 28.69], [1.1, 1.97, 28.69], [1.1, 0.04, 41.44], [3.15, 9.65, 41.44], [3.15, 0.04, 39.62], [1.1, 9.65, 39.62], [1.1, 0.04, 37.8], [3.15, 9.65, 37.8], [3.15, 0.04, 35.98], [1.1, 9.65, 35.98], [1.1, 0.04, 34.16], [3.15, 9.65, 34.16], [3.15, 0.04, 32.34], [1.1, 9.65, 32.34], [1.1, 0.04, 30.52], [3.15, 9.65, 30.52], [3.15, 0.04, 28.69], [1.1, 9.65, 28.69]], "relaxed_positions_A": [[2.05, 4.31, 6.56], [2.05, 1.43, 6.94], [4.11, 2.89, 7.42], [2.06, 5.61, 8.0], [4.11, 5.57, 8.17], [2.05, 3.89, 9.08], [2.05, 0.96, 9.63], [0.0, 2.66, 10.46], [2.06, 2.69, 10.6], [0.0, 5.75, 11.43], [2.05, 4.2, 11.79], [2.05, 1.51, 12.16], [0.0, 4.4, 13.68], [4.11, 1.32, 14.05], [2.05, 2.87, 14.41], [0.0, 5.57, 15.23], [2.05, 5.54, 15.36], [0.0, 3.82, 16.16], [0.0, 0.94, 16.8], [2.05, 2.66, 17.6], [0.0, 2.69, 17.73], [2.05, 5.75, 18.55], [0.0, 4.2, 18.91], [4.11, 1.51, 19.28], [2.05, 4.4, 20.8], [2.05, 1.32, 21.17], [4.11, 2.86, 21.55], [2.05, 5.57, 22.36], [4.11, 5.54, 22.49], [2.05, 3.84, 23.33], [2.05, 0.98, 23.9], [4.1, 2.67, 24.78], [2.05, 2.7, 24.94], [0.02, 5.73, 25.58], [2.08, 4.27, 26.03], [2.01, 1.44, 26.41], [2.05, 10.08, 6.56], [2.05, 7.2, 6.94], [4.11, 8.66, 7.42], [2.06, 11.37, 8.0], [4.11, 11.34, 8.17], [2.05, 9.65, 9.08], [2.05, 6.73, 9.63], [0.0, 8.43, 10.46], [2.06, 8.46, 10.6], [0.0, 11.52, 11.43], [2.05, 9.96, 11.79], [2.05, 7.28, 12.16], [0.0, 10.16, 13.68], [4.11, 7.08, 14.05], [2.05, 8.63, 14.41], [0.0, 11.33, 15.23], [2.05, 11.3, 15.36], [0.0, 9.58, 16.16], [0.0, 6.7, 16.8], [2.05, 8.42, 17.6], [0.0, 8.45, 17.73], [2.05, 11.52, 18.55], [0.0, 9.96, 18.91], [4.11, 7.28, 19.28], [2.05, 10.16, 20.8], [2.05, 7.08, 21.17], [4.11, 8.63, 21.55], [2.05, 11.34, 22.36], [4.11, 11.31, 22.49], [2.06, 9.6, 23.33], [2.05, 6.75, 23.9], [0.0, 8.44, 24.78], [2.06, 8.46, 24.94], [4.09, 11.5, 25.58], [2.02, 10.03, 26.04], [2.1, 7.2, 26.42], [1.1, 7.73, 41.43], [3.15, 5.81, 41.43], [3.15, 7.73, 39.6], [1.1, 5.81, 39.6], [1.1, 7.73, 37.78], [3.15, 5.81, 37.78], [3.15, 7.73, 35.96], [1.1, 5.81, 35.96], [1.1, 7.73, 34.14], [3.15, 5.81, 34.14], [3.15, 7.73, 32.34], [1.1, 5.81, 32.33], [1.08, 7.75, 30.44], [3.16, 5.81, 30.45], [3.14, 7.73, 28.73], [1.1, 5.8, 28.77], [1.1, 3.89, 41.43], [3.15, 1.96, 41.43], [3.15, 3.89, 39.6], [1.1, 1.96, 39.6], [1.1, 3.89, 37.78], [3.15, 1.96, 37.78], [3.15, 3.89, 35.96], [1.1, 1.96, 35.96], [1.1, 3.89, 34.14], [3.15, 1.96, 34.14], [3.15, 3.89, 32.34], [1.1, 1.96, 32.34], [1.08, 3.87, 30.44], [3.17, 1.98, 30.44], [3.14, 3.9, 28.73], [1.1, 1.96, 28.72], [1.1, 0.04, 41.43], [3.15, 9.65, 41.43], [3.15, 0.04, 39.6], [1.1, 9.65, 39.6], [1.1, 0.04, 37.78], [3.15, 9.65, 37.78], [3.15, 0.04, 35.96], [1.1, 9.65, 35.96], [1.1, 0.04, 34.14], [3.15, 9.65, 34.14], [3.15, 0.04, 32.33], [1.1, 9.65, 32.34], [1.09, 0.04, 30.45], [3.16, 9.63, 30.44], [3.15, 0.04, 28.78], [1.1, 9.67, 28.72]], "largest_force_eV_per_A": 0.035}, "run_times": ["structure search with the learned potential PET-MAD and D3 (120 atoms): 142 s on 16 vCPUs (AMD EPYC).", "r²SCAN+rVV10 potentials and edges of a bulk crystal in our DFT code (12 atoms): 6 s on 16 vCPUs (AMD EPYC).", "HSE06 band edges of a bulk crystal in our DFT code (12 atoms): 13 s on 16 vCPUs (AMD EPYC).", "r²SCAN+rVV10 relaxation of a slab in our DFT code, 5 runs (48 to 120 atoms): 65 to 2,613 s each on 16 vCPUs (AMD EPYC, Intel Xeon).", "r²SCAN+rVV10 single point of a slab in our DFT code, 2 runs (120 atoms): 515 to 594 s each on 60 vCPUs (Intel Xeon).", "r²SCAN+rVV10 single point of a slab in our DFT code, 3 runs (48 to 72 atoms): 115 to 173 s each on 16 vCPUs (AMD EPYC)."]}